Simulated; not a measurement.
{"material": "R-3 SbI₃(01-12) on R3m MoS₂(0001)", "family": "junctions of semiconductors and insulators", "design": {"substrate": "MoS2 R3m", "film": "SbI3", "fit": 1}, "method": "One abrupt interface between two stoichiometric slabs in vacuum, at 0 K, with the film strained to the substrate. Indices are on the axes of each space group's standard setting. Each crystal was relaxed beforehand in r²SCAN+rVV10 in VASP. The learned potential PET-MAD ranked its faces and endings, and with D3 chose the arrangement, and but for magnetic metals and some other magnets set the film's thinning and inner displacements and each slab's far face, which DFT holds as they are. r²SCAN+rVV10 in our DFT code (PAW, 480 eV, dipole correction) relaxed up to 6 Å on each side of the interface, and the same atoms of each slab alone, for up to three pairs of endings. The values are those of the pair with the highest work of separation less the cost of its two cuts, which is the potential's less what the bare slabs gain in DFT. Band edges are those of the unstrained bulk crystals in HSE06, plus any spin–orbit shift from r²SCAN in VASP, lined up by the atoms' potentials in each slab's middle, and followed to the interface along any field there.", "check_against_measurements": {"summary": "The valence offsets were compared with published measurements on 103 pairs, whatever face was measured, and the conduction offsets on 40, many of them derived from measured gaps. They were 0.91 and 0.93 eV off (root mean square). Half of the valence offsets were within 0.38 eV, but 19 missed by over 1 eV, and the worst by 3.9 eV. Sorted afterwards, those with a face that is said to be made neutral by a partly filled plane, or with a warning of a field, did no better than predicting no change, and those with a gap of over 6 eV were about 1.2 eV off. The work and the dipole are unchecked. About a fifth of the library was added after this comparison: most of its magnets, ordered alloys and semimetals, every crystal of over 24 atoms, and those with Pr, Nd or a noble gas.", "properties": {"valence offset": {"bar": "missed, with a mean error in a change of 0.92 eV, against a bar of 0.35 and 1.76 for predicting no change", "least_change_taken_as_resolved": "0.95 eV"}, "conduction offset": {"bar": "missed, with a mean error in a change of 0.70 eV, against a bar of 0.35 and 1.42 for predicting no change", "least_change_taken_as_resolved": "0.95 eV"}}}, "known_limit": "Our DFT code often warns that a k-mesh, which is shifted off Γ, lacks the crystal's symmetry. For 107 bulk crystals with that warning, the HSE06 gaps were within 0.1 eV of VASP's. Its effect on the slabs is untested.", "warnings": ["Nothing tests how far the two crystals would react in time, or whether this interface could be grown. Other faces, endings or oxygen contents can give very different values."], "substrate": {"formula": "MoS2", "space_group": "R3m", "lattice_lengths_A": [3.178, 3.178, 18.608], "face": "(0001)", "cells_in_the_ending": 1, "outer_planes_before_relaxing": "S, Mo at 1.6 Å", "on_the_relaxed_bare_face": "each element's outermost atom lies at a depth of 0.0 Å for S and 1.6 Å for Mo", "hse06_gap_eV": 1.41, "r2scan_rvv10_gap_without_spin_orbit_coupling_eV": 1.02, "spin_orbit_coupling_included": true, "bare_ionisation_energy_eV": 5.74, "bare_electron_affinity_eV": 4.33}, "film": {"formula": "SbI3", "space_group": "R-3", "lattice_lengths_A": [7.431, 7.431, 20.74], "face": "(01-12)", "cells_in_the_ending": 1, "outer_planes_before_relaxing": "I₂, Sb at 0.9 Å, I₂ at 1.8 Å, Sb at 2.7 Å", "on_the_relaxed_bare_face": "each element's outermost atom lies at a depth of 0.0 Å for I and 1.0 Å for Sb", "note": "The lattice lengths are the unstrained crystal's, and the bare levels the strained film's.", "hse06_gap_eV": 2.19, "r2scan_rvv10_gap_without_spin_orbit_coupling_eV": 2.27, "spin_orbit_coupling_included": true, "bare_ionisation_energy_eV": 6.19, "bare_electron_affinity_eV": 4.0}, "fit": "2 cells of SbI₃(01-12) on 14 of MoS₂(0001), with [01-1-1] along [41-50], in 122.4 Å² and 232 atoms; the film is strained by +3.3% and −2.0% in the plane and −0.4% along its normal", "values": {"valence_offset_eV": -0.48, "conduction_offset_eV": 0.3, "work_of_separation_J_per_m2": 0.19, "shortest_distance_across_A": 3.41, "interface_dipole_eV": -0.02, "alignment": "straddling (type I), with the lower conduction edge in MoS₂ and the higher valence edge in MoS₂"}, "standard_errors": {}, "definitions": {"valence_offset_eV": "The film's valence edge less the substrate's.", "conduction_offset_eV": "The film's conduction edge less the substrate's.", "work_of_separation_J_per_m2": "The energy to part the interface into two relaxed slabs, with the film still strained.", "shortest_distance_across_A": "The shortest distance between an atom of the substrate and one of the film.", "interface_dipole_eV": "How far joining raises the film's levels against the substrate's, from where a common vacuum level puts them."}, "search": ["the learned potential PET-MAD, with D3's dispersion, relaxed 32 placings, and has a work of separation of 0.19 J/m² for this one", "MoS₂ ends, before relaxing and in one cell of its face, in S, Mo at 1.6 Å", "SbI₃ ends, before relaxing and in one cell of its face, in I₂, Sb at 0.9 Å, I₂ at 1.8 Å, Sb at 2.7 Å"], "other_endings": [], "bonding": "shortest distance across 3.41 Å (I–S, the film's atom first); contacts within 1.17 times their covalent radii and 0.7 Å of both atoms' shortest: none", "structure": {"cell_A": [[-1.589, 8.256, 0.0], [-14.299, -2.752, 0.0], [0.0, 0.0, 60.48]], "symbols": "S Mo S S Mo S S Mo S S Mo S S Mo S S Mo S S Mo S S Mo S S Mo S S Mo S S Mo S S Mo S S Mo S S Mo S S Mo S S Mo S S Mo S S Mo S S Mo S S Mo S S Mo S S Mo S S Mo S S Mo S S Mo S S Mo S S Mo S S Mo S S Mo S S Mo S S Mo S S Mo S S Mo S S Mo S S Mo S S Mo S S Mo S S Mo S S Mo S S Mo S S Mo S S Mo S S Mo S S Mo S S Mo S S Mo S S Mo S S Mo S S Mo S S Mo S S Mo S S Mo S S Mo S S Mo S S Mo S S Mo S I I Sb I I Sb I I I I Sb I I Sb I I I I Sb I I Sb I I I I Sb I I Sb I I I I Sb I I Sb I I I I Sb I I Sb I I I I Sb I I Sb I I I I Sb I I Sb I I", "substrate_atoms": 168, "positions_from_the_learned_potential_A": [[-11.12, 0.93, 7.87], [-11.12, 2.76, 9.42], [-11.12, 0.93, 10.98], [-12.71, -0.0, 14.01], [-12.71, 1.83, 15.57], [-12.71, 0.0, 17.12], [-12.71, 1.83, 20.21], [-11.12, 0.92, 21.77], [-12.71, 1.83, 23.32], [-11.11, 0.9, 26.35], [-11.12, 2.74, 27.9], [-11.12, 0.9, 29.46], [-12.71, 3.68, 7.87], [-12.71, 5.51, 9.42], [-12.71, 3.68, 10.98], [-14.3, 2.75, 14.01], [-14.3, 4.59, 15.57], [-14.3, 2.75, 17.12], [-14.3, 4.59, 20.21], [-12.71, 3.67, 21.77], [-14.3, 4.59, 23.32], [-12.71, 3.65, 26.34], [-12.71, 5.49, 27.88], [-12.72, 3.67, 29.43], [-7.95, 0.93, 7.87], [-7.95, 2.76, 9.42], [-7.95, 0.93, 10.98], [-9.53, 0.0, 14.01], [-9.53, 1.83, 15.57], [-9.53, 0.0, 17.12], [-9.53, 1.83, 20.21], [-7.94, 0.92, 21.77], [-9.53, 1.83, 23.32], [-7.93, 0.9, 26.36], [-7.94, 2.74, 27.92], [-7.95, 0.9, 29.48], [-9.53, 3.68, 7.87], [-9.54, 5.51, 9.42], [-9.53, 3.68, 10.98], [-11.12, 2.75, 14.01], [-11.12, 4.59, 15.57], [-11.12, 2.75, 17.12], [-11.12, 4.59, 20.21], [-9.53, 3.67, 21.77], [-11.12, 4.59, 23.32], [-9.52, 3.65, 26.35], [-9.53, 5.49, 27.91], [-9.54, 3.66, 29.47], [-9.53, -1.83, 7.87], [-9.54, 0.01, 9.42], [-9.53, -1.82, 10.98], [-12.71, 5.5, 14.01], [-11.12, -0.92, 15.57], [-12.71, 5.5, 17.12], [-11.12, -0.92, 20.21], [-11.12, 6.42, 21.77], [-11.12, -0.92, 23.32], [-11.11, 6.41, 26.34], [-9.53, -0.02, 27.91], [-11.12, 6.39, 29.44], [-4.77, 0.93, 7.87], [-4.77, 2.76, 9.42], [-4.77, 0.93, 10.98], [-6.36, 0.0, 14.01], [-6.36, 1.83, 15.57], [-6.36, 0.0, 17.12], [-6.36, 1.83, 20.21], [-4.77, 0.92, 21.77], [-6.36, 1.83, 23.32], [-4.77, 0.91, 26.37], [-4.76, 2.74, 27.92], [-4.76, 0.91, 29.48], [-6.36, 3.68, 7.87], [-6.36, 5.51, 9.42], [-6.36, 3.68, 10.98], [-7.94, 2.75, 14.01], [-7.94, 4.59, 15.57], [-7.94, 2.75, 17.12], [-7.94, 4.59, 20.21], [-6.36, 3.67, 21.77], [-7.94, 4.59, 23.32], [-6.35, 3.66, 26.37], [-6.35, 5.49, 27.92], [-6.36, 3.65, 29.47], [-7.95, 6.43, 7.87], [-6.36, 0.01, 9.42], [-7.95, 6.43, 10.98], [-9.53, 5.5, 14.01], [-7.94, -0.92, 15.57], [-9.53, 5.5, 17.12], [-7.94, -0.92, 20.21], [-7.94, 6.42, 21.77], [-7.94, -0.92, 23.32], [-7.93, 6.41, 26.37], [-6.35, -0.01, 27.93], [-7.94, 6.41, 29.48], [-1.59, 0.93, 7.87], [-1.59, 2.76, 9.42], [-1.59, 0.93, 10.98], [-3.18, 0.0, 14.01], [-3.18, 1.83, 15.57], [-3.18, 0.0, 17.12], [-3.18, 1.83, 20.21], [-1.59, 0.92, 21.77], [-3.18, 1.83, 23.32], [-1.59, 0.91, 26.35], [-1.58, 2.74, 27.9], [-1.57, 0.91, 29.45], [-3.18, 3.68, 7.87], [-3.18, 5.51, 9.42], [-3.18, 3.68, 10.98], [-4.77, 2.75, 14.01], [-4.77, 4.59, 15.57], [-4.77, 2.75, 17.12], [-4.77, 4.59, 20.21], [-3.18, 3.67, 21.77], [-4.77, 4.59, 23.32], [-3.18, 3.66, 26.36], [-3.17, 5.49, 27.92], [-3.16, 3.65, 29.47], [-4.77, 6.43, 7.87], [-3.18, 0.01, 9.42], [-4.77, 6.43, 10.98], [-6.36, 5.5, 14.01], [-6.36, 7.34, 15.57], [-6.36, 5.5, 17.12], [-4.77, -0.92, 20.21], [-4.77, 6.42, 21.77], [-4.77, -0.92, 23.32], [-4.76, 6.41, 26.37], [-3.17, -0.01, 27.92], [-4.76, 6.42, 29.48], [-12.71, -1.83, 7.87], [-12.71, 0.01, 9.42], [-12.71, -1.82, 10.98], [-0.0, 0.0, 14.01], [-14.3, -0.92, 15.57], [-14.3, -2.75, 17.12], [-14.3, -0.92, 20.21], [-12.71, -1.83, 21.77], [-14.3, -0.92, 23.32], [-12.71, -1.84, 26.34], [-12.7, -0.01, 27.9], [-12.7, -1.85, 29.46], [-14.3, 0.93, 7.87], [-14.3, 2.76, 9.42], [-14.3, 0.93, 10.98], [-1.59, 2.75, 14.01], [-1.59, 4.59, 15.57], [-1.59, 2.75, 17.12], [-1.59, 4.59, 20.21], [-14.3, 0.92, 21.77], [-1.59, 4.59, 23.32], [-14.29, 0.91, 26.35], [-14.3, 2.74, 27.9], [-14.29, 0.91, 29.46], [-1.59, 6.43, 7.87], [-0.0, 0.01, 9.42], [-1.59, 6.43, 10.98], [-3.18, 5.5, 14.01], [-3.18, 7.34, 15.57], [-3.18, 5.5, 17.12], [-3.18, 7.34, 20.21], [-1.59, 6.42, 21.77], [-3.18, 7.34, 23.32], [-1.59, 6.41, 26.35], [-15.88, 5.49, 27.9], [-1.58, 6.42, 29.46], [-7.01, 4.16, 52.61], [-7.56, -0.19, 52.52], [-9.69, 5.53, 51.58], [-3.27, 3.64, 50.78], [-3.7, -0.68, 50.69], [-5.78, 4.6, 49.94], [-6.65, 1.88, 48.98], [-8.72, 5.84, 48.98], [-2.86, 1.34, 47.15], [-4.84, 5.28, 47.09], [-5.53, 2.46, 46.2], [-6.22, -0.41, 45.35], [-8.2, 3.4, 45.26], [-8.89, 0.54, 44.43], [-3.97, 7.33, 43.57], [-4.42, 3.05, 43.48], [-7.36, 5.46, 41.7], [-7.76, 1.15, 41.64], [-10.03, 6.58, 40.75], [-3.57, 5.09, 39.9], [-3.96, 0.65, 39.81], [-6.24, 6.04, 38.98], [-6.88, 3.2, 38.12], [-7.34, -1.08, 38.03], [-2.96, 2.75, 36.16], [-5.12, 6.63, 36.22], [-5.93, 3.91, 35.26], [-6.42, 0.95, 34.43], [-8.42, 4.88, 34.33], [-9.17, 1.65, 33.57], [-2.68, 0.32, 32.86], [-4.69, 4.42, 32.64], [-14.16, 2.78, 52.61], [-0.41, 1.18, 52.52], [-2.54, 6.9, 51.58], [-10.42, 2.26, 50.78], [-10.85, -2.05, 50.69], [-12.93, 3.22, 49.94], [-13.8, 0.5, 48.98], [-1.57, 7.22, 48.98], [-10.01, -0.04, 47.15], [-11.99, 3.9, 47.09], [-12.68, 1.08, 46.2], [-13.37, -1.78, 45.35], [-1.05, 4.78, 45.26], [-1.74, 1.92, 44.43], [-11.12, 5.96, 43.57], [-11.57, 1.67, 43.48], [-14.51, 4.09, 41.7], [-0.61, 2.52, 41.64], [-2.88, 7.96, 40.75], [-10.72, 3.72, 39.9], [-11.11, -0.73, 39.81], [-13.39, 4.67, 38.98], [-14.03, 1.83, 38.12], [-0.19, 0.29, 38.03], [-10.12, 1.4, 36.2], [-12.28, 5.23, 36.2], [-13.1, 2.5, 35.27], [-13.59, -0.47, 34.38], [-1.28, 6.19, 34.28], [-2.04, 2.94, 33.52], [-9.77, -0.94, 32.82], [-11.82, 3.02, 32.66]], "relaxed_positions_A": [[-11.12, 0.93, 7.87], [-11.12, 2.76, 9.42], [-11.12, 0.93, 10.98], [-12.71, 0.0, 14.01], [-12.71, 1.83, 15.57], [-12.71, 0.0, 17.12], [-12.71, 1.83, 20.21], [-11.12, 0.92, 21.77], [-12.71, 1.83, 23.32], [-11.11, 0.9, 26.35], [-11.12, 2.74, 27.9], [-11.12, 0.9, 29.46], [-12.71, 3.68, 7.87], [-12.71, 5.51, 9.42], [-12.71, 3.68, 10.98], [-14.3, 2.75, 14.01], [-14.3, 4.59, 15.57], [-14.3, 2.75, 17.12], [-14.3, 4.59, 20.21], [-12.71, 3.67, 21.77], [-14.3, 4.59, 23.32], [-12.71, 3.65, 26.34], [-12.71, 5.49, 27.88], [-12.72, 3.67, 29.43], [-7.95, 0.93, 7.87], [-7.95, 2.76, 9.42], [-7.95, 0.93, 10.98], [-9.53, 0.0, 14.01], [-9.53, 1.83, 15.57], [-9.53, 0.0, 17.12], [-9.53, 1.83, 20.21], [-7.94, 0.92, 21.77], [-9.53, 1.83, 23.32], [-7.93, 0.9, 26.36], [-7.94, 2.74, 27.92], [-7.95, 0.9, 29.48], [-9.53, 3.68, 7.87], [-9.54, 5.51, 9.42], [-9.53, 3.68, 10.98], [-11.12, 2.75, 14.01], [-11.12, 4.59, 15.57], [-11.12, 2.75, 17.12], [-11.12, 4.59, 20.21], [-9.53, 3.67, 21.77], [-11.12, 4.59, 23.32], [-9.52, 3.65, 26.35], [-9.53, 5.49, 27.91], [-9.54, 3.66, 29.47], [-9.53, -1.83, 7.87], [-9.54, 0.01, 9.42], [-9.53, -1.82, 10.98], [-12.71, 5.5, 14.01], [-11.12, -0.92, 15.57], [-12.71, 5.5, 17.12], [-11.12, -0.92, 20.21], [-11.12, 6.42, 21.77], [-11.12, -0.92, 23.32], [-11.11, 6.41, 26.34], [-9.53, -0.02, 27.91], [-11.12, 6.39, 29.44], [-4.77, 0.93, 7.87], [-4.77, 2.76, 9.42], [-4.77, 0.93, 10.98], [-6.36, 0.0, 14.01], [-6.36, 1.83, 15.57], [-6.36, 0.0, 17.12], [-6.36, 1.83, 20.21], [-4.77, 0.92, 21.77], [-6.36, 1.83, 23.32], [-4.77, 0.91, 26.37], [-4.76, 2.74, 27.92], [-4.76, 0.91, 29.48], [-6.36, 3.68, 7.87], [-6.36, 5.51, 9.42], [-6.36, 3.68, 10.98], [-7.94, 2.75, 14.01], [-7.94, 4.59, 15.57], [-7.94, 2.75, 17.12], [-7.94, 4.59, 20.21], [-6.36, 3.67, 21.77], [-7.94, 4.59, 23.32], [-6.35, 3.66, 26.37], [-6.35, 5.49, 27.92], [-6.36, 3.65, 29.47], [-7.95, 6.43, 7.87], [-6.36, 0.01, 9.42], [-7.95, 6.43, 10.98], [-9.53, 5.5, 14.01], [-7.94, -0.92, 15.57], [-9.53, 5.5, 17.12], [-7.94, -0.92, 20.21], [-7.94, 6.42, 21.77], [-7.94, -0.92, 23.32], [-7.93, 6.41, 26.37], [-6.35, -0.01, 27.93], [-7.94, 6.41, 29.48], [-1.59, 0.93, 7.87], [-1.59, 2.76, 9.42], [-1.59, 0.93, 10.98], [-3.18, 0.0, 14.01], [-3.18, 1.83, 15.57], [-3.18, 0.0, 17.12], [-3.18, 1.83, 20.21], [-1.59, 0.92, 21.77], [-3.18, 1.83, 23.32], [-1.59, 0.91, 26.35], [-1.58, 2.74, 27.9], [-1.57, 0.91, 29.45], [-3.18, 3.68, 7.87], [-3.18, 5.51, 9.42], [-3.18, 3.68, 10.98], [-4.77, 2.75, 14.01], [-4.77, 4.59, 15.57], [-4.77, 2.75, 17.12], [-4.77, 4.59, 20.21], [-3.18, 3.67, 21.77], [-4.77, 4.59, 23.32], [-3.18, 3.66, 26.36], [-3.17, 5.49, 27.92], [-3.16, 3.65, 29.47], [-4.77, 6.43, 7.87], [-3.18, 0.01, 9.42], [-4.77, 6.43, 10.98], [-6.36, 5.5, 14.01], [-6.36, 7.34, 15.57], [-6.36, 5.5, 17.12], [-4.77, -0.92, 20.21], [-4.77, 6.42, 21.77], [-4.77, -0.92, 23.32], [-4.76, 6.41, 26.37], [-3.17, -0.01, 27.92], [-4.76, 6.42, 29.48], [-12.71, -1.83, 7.87], [-12.71, 0.01, 9.42], [-12.71, -1.82, 10.98], [0.0, 0.0, 14.01], [-14.3, -0.92, 15.57], [-14.3, -2.75, 17.12], [-14.3, -0.92, 20.21], [-12.71, -1.83, 21.77], [-14.3, -0.92, 23.32], [-12.71, -1.84, 26.34], [-12.7, -0.01, 27.9], [-12.7, -1.85, 29.46], [-14.3, 0.93, 7.87], [-14.3, 2.76, 9.42], [-14.3, 0.93, 10.98], [-1.59, 2.75, 14.01], [-1.59, 4.59, 15.57], [-1.59, 2.75, 17.12], [-1.59, 4.59, 20.21], [-14.3, 0.92, 21.77], [-1.59, 4.59, 23.32], [-14.29, 0.91, 26.35], [-14.3, 2.74, 27.9], [-14.29, 0.91, 29.46], [-1.59, 6.43, 7.87], [-0.0, 0.01, 9.42], [-1.59, 6.43, 10.98], [-3.18, 5.5, 14.01], [-3.18, 7.34, 15.57], [-3.18, 5.5, 17.12], [-3.18, 7.34, 20.21], [-1.59, 6.42, 21.77], [-3.18, 7.34, 23.32], [-1.59, 6.41, 26.35], [-15.88, 5.49, 27.9], [-1.58, 6.42, 29.46], [-7.01, 4.16, 52.61], [-7.56, -0.19, 52.52], [-9.69, 5.53, 51.58], [-3.27, 3.64, 50.78], [-3.7, -0.68, 50.69], [-5.78, 4.6, 49.94], [-6.65, 1.88, 48.98], [-8.72, 5.84, 48.98], [-2.86, 1.34, 47.15], [-4.84, 5.28, 47.09], [-5.53, 2.46, 46.2], [-6.22, -0.41, 45.35], [-8.2, 3.4, 45.26], [-8.89, 0.54, 44.43], [-3.97, 7.33, 43.57], [-4.42, 3.05, 43.48], [-7.36, 5.46, 41.7], [-7.76, 1.15, 41.64], [-10.03, 6.58, 40.75], [-3.57, 5.09, 39.9], [-3.96, 0.65, 39.81], [-6.24, 6.04, 38.98], [-6.88, 3.2, 38.12], [-7.34, -1.08, 38.03], [-2.96, 2.75, 36.16], [-5.12, 6.63, 36.22], [-5.93, 3.91, 35.26], [-6.42, 0.95, 34.43], [-8.42, 4.88, 34.33], [-9.17, 1.65, 33.57], [-2.68, 0.32, 32.86], [-4.69, 4.42, 32.64], [-14.16, 2.78, 52.61], [-0.41, 1.18, 52.52], [-2.54, 6.9, 51.58], [-10.42, 2.26, 50.78], [-10.85, -2.05, 50.69], [-12.93, 3.22, 49.94], [-13.8, 0.5, 48.98], [-1.57, 7.22, 48.98], [-10.01, -0.04, 47.15], [-11.99, 3.9, 47.09], [-12.68, 1.08, 46.2], [-13.37, -1.78, 45.35], [-1.05, 4.78, 45.26], [-1.74, 1.92, 44.43], [-11.12, 5.96, 43.57], [-11.57, 1.67, 43.48], [-14.51, 4.09, 41.7], [-0.61, 2.52, 41.64], [-2.88, 7.96, 40.75], [-10.72, 3.72, 39.9], [-11.11, -0.73, 39.81], [-13.39, 4.67, 38.98], [-14.03, 1.83, 38.12], [-0.19, 0.29, 38.03], [-10.12, 1.4, 36.2], [-12.28, 5.23, 36.2], [-13.1, 2.5, 35.27], [-13.59, -0.47, 34.38], [-1.28, 6.19, 34.28], [-2.04, 2.94, 33.52], [-9.77, -0.94, 32.82], [-11.82, 3.02, 32.66]], "largest_force_eV_per_A": 0.074}, "run_times": ["structure search with the learned potential PET-MAD and D3 (232 atoms): 391 s on 16 vCPUs (AMD EPYC).", "r²SCAN+rVV10 potentials and edges of a bulk crystal in our DFT code, 2 runs (3 to 8 atoms): 7 to 9 s each on 16 vCPUs (AMD EPYC).", "HSE06 band edges of a bulk crystal in our DFT code, 2 runs (3 to 8 atoms): 17 to 41 s each on 16 vCPUs (AMD EPYC, Intel Xeon).", "r²SCAN+rVV10 relaxation of a slab in our DFT code, 3 runs (64 to 232 atoms): 81 to 242 s each on 16 vCPUs (AMD EPYC, Intel Xeon).", "r²SCAN+rVV10 single point of a slab in our DFT code (232 atoms): 324 s on 60 vCPUs (Intel Xeon).", "r²SCAN+rVV10 single point of a slab in our DFT code, 2 runs (64 to 168 atoms): 87 to 192 s each on 16 vCPUs (AMD EPYC)."]}